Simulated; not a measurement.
{"reaction": "Ti(CH3O)3I + CH3OH → Ti(CH3O)4 + HI", "what": "Protolysis in the gas: the CH3O of CH3OH takes the place of I on Ti, and that leaves with its H.", "about": "One reaction of two uncharged molecules in the gas. The first is a precursor for atomic layer or chemical vapour deposition, a fragment of one or the product of its earlier exchanges, and the other a co-reactant, etchant, by-product or radical that it may meet. Such reactions run where doses overlap, and are only analogues of those on a surface. The reaction was listed by rule, so the same pair may react faster in another way, and its molecules may never have been made. Each is taken as a monomer, though some, such as BH3 and many of Al's, dimerise. Formulas show which atoms are joined, and no multiple bonds.", "method": {"program": "PySCF 2.15.1, in Gaussian basis sets with density fitting. Elements beyond Kr have scalar-relativistic core potentials, and lighter ones no relativity.", "search": "The learned potential OrbMol-v2 searched each molecule's shapes, conformers and spins. It sought the path from random guesses with the bonds half made, and by drawing the free molecules together, and followed each saddle down on both sides. Isomers of one complex are taken to interconvert freely.", "structures": "The lowest few forms of each molecule and the lowest path's saddles were relaxed in ωB97X-D3(BJ), in def2-TZVP with def2-SVP on C and H. So were that path's intermediates, and the reactants' complex and the deepest one where the potential binds them by over 34 kJ/mol, in one whole spin. That functional also gave the harmonic vibrations (by finite differences), the dipoles, the Mayer bond orders and the Hirshfeld charges, whose free atoms are spherical, spin-restricted Hartree–Fock ones.", "energies": "Single points on those structures in def2-TZVPD, with no counterpoise correction. ωB97M-V is the main method, and each molecule has the spin that is lowest in it. Open shells are unrestricted, and so is a singlet saddle, pair's complex or molecule with a partly filled d shell, where ωB97X-D3(BJ) finds that lower. Those states were tested for stability only in that functional, from which the others start. The d⁰ molecules of Cr, Ru and Os were tested too, unless a doubt says otherwise, but are taken as open shells only where all four functionals prefer that by 8 kJ/mol or more, since exact exchange favours it. Other singlet molecules are restricted and untested. r²SCAN has no exact exchange, and usually puts barriers too low. Spin–orbit coupling is left out, but for the levels of free O, OH and halogen atoms, which are from separate first-order PBE0 runs in our DFT code.", "CCSD(T)": "On restricted Hartree–Fock orbitals with a frozen core, in def2-TZVPP, plus MP2's change on going to def2-QZVPP. It isn't extrapolated to a complete basis. Transition metals' outer s and p shells, and the d shells of Ga to Br and In to I, are correlated in these valence bases with no counterpoise correction, which overbinds their saddles and complexes (by up to 26 kJ/mol, or 39%, in a few tests in MP2).", "thermal_terms": "Ideal gases at 1 bar, of rigid rotors with unscaled harmonic vibrations, each in one conformer. The entropy of modes under about 100 cm⁻¹ is damped by Grimme's formula. All the methods share these terms.", "rates": "Transition-state theory from the free reactants over each saddle, with Eckart's tunnelling. That is in series with their meeting, as hard spheres 5 Å across, and with the products' parting, by detailed balance with such a meeting (or for a single product, with its falling apart at kT/h). They're forward rates, in the limit of high pressure, with any complex in a steady state. An error of 10 kJ/mol changes one eightfold at 300 °C. The shared entropies' error can be tenfold too, and isn't in the spread."}, "known_errors": ["Against measurements on small molecules, ωB97M-V missed three of our five marks. Its reaction enthalpies are off by 7 kJ/mol on average (8%) in 27 cases with no transition metal, which passed, and by 20 (24%) in 14 with one, which missed. Its 16 rates of abstraction are off threefold on average, which passed. Its 12 other rates are off twentyfold, and their changes between like cases by 106%, which missed. The worst are its only two of transition metals: Ti(NMe2)4 with NH3 is ten million times too slow, for no known reason, and Fe(CO)4 with H2, which changes spin, 20,000 times too fast. Its 20 activation energies are off by 7 kJ/mol (42%), which missed. In that order CCSD(T), which lacks that Ti case, is off by 6%, 16%, elevenfold, eightfold and 21%. Four more cases have no calculated rate. Nearly all the rates are of silanes and germanes, and none is of Mo, W, Ru, Rh or Ir, nor of an exchange between centres, a silylation, an addition to an oxo or a transfer of O.", "In 47 random cases with a rate, most of them small, a separate search from other random starts gave one over ten times higher in 1 (2%), by 300,000 times, and over ten times lower in 2.", "DFT refines only the potential's lowest saddle for a stage, unless that fails. "], "molecules": {"Ti(CH3O)3I": {"spin": "singlet", "reacting_bonds": ["Ti–I 2.59 Å, order 0.97"], "dipole_D": 4.27, "symmetry_number": 3}, "CH3OH": {"spin": "singlet", "reacting_bonds": ["H–O 0.96 Å, order 0.98"], "dipole_D": 1.78, "symmetry_number": 1}, "Ti(CH3O)4": {"spin": "singlet", "reacting_bonds": ["Ti–O 1.80 Å, order 0.97"], "dipole_D": 0.03, "symmetry_number": 2}, "HI": {"spin": "singlet", "reacting_bonds": ["H–I 1.61 Å, order 0.99"], "dipole_D": 0.51, "symmetry_number": 1}}, "reaction_enthalpy_at_298_K_kJ_mol": {"ωB97M-V": 22.8, "PW6B95-D3(BJ)": 27.9, "PBE0-D3(BJ)": 30.8, "r²SCAN-D4": 24.9, "CCSD(T)": 30.0, "range": "8.0 kJ/mol, 29% of their mean size", "signs": "agree"}, "of_which_zero_point_kJ_mol": -14.8, "reaction_entropy_at_298_K_J_mol_K": -9.0, "ωB97M-V_reaction_free_energy_at_1_bar_kJ_mol": {"100 °C": 26.6, "200 °C": 28.2, "300 °C": 29.8, "400 °C": 31.4}, "paths": [{"whole_spin": "singlet", "tries": 176, "path": "The lowest that one search found. A lower one may exist.", "another_search": "Those tries were in two searches, and the other's path is 2.2 powers of ten slower at 300 °C in ωB97M-V.", "stages": [{"no_barrier": "On the potential the free products can fall together into the reactants' complex with no barrier. ωB97X-D3(BJ) single points at 22 places on that approach, from +4 to -107 kJ/mol over those molecules in their lowest spins, show none over 4 kJ/mol, though one between two of them wouldn't show, and that functional and basis tend to bind more than ωB97M-V does."}], "lowest_complexes_found": [{"what": "the reactants' complex", "enthalpy_over_the_free_reactants_at_298_K_kJ_mol": {"ωB97M-V": -48.0, "PW6B95-D3(BJ)": -43.5, "PBE0-D3(BJ)": -41.3, "r²SCAN-D4": -45.5, "range": "6.7 kJ/mol, 15% of their mean size", "signs": "agree"}, "entropy_at_298_K_J_mol_K": -165.8, "parting": ["Ti–I 2.68 Å, order 0.82", "H–O 0.97 Å, order 0.93"], "forming": ["Ti–O 2.22 Å, order 0.34", "H–I 2.80 Å, order 0.04"], "charge_on_the_first_reactants_atoms_e": -0.2}]}], "rates": {"caution": "Some of these results are doubtful; see the notes after them.", "no_saddle": "The methods enter only by the reaction's free energy, so their agreement says nothing of the rate's error.", "°C": [100, 200, 300, 400], "log10_rate_constant_cm3_per_molecule_and_s": {"ωB97M-V": [-13.3, -12.7, -12.2, -11.9], "PW6B95-D3(BJ)": [-14.0, -13.2, -12.7, -12.3], "PBE0-D3(BJ)": [-14.4, -13.5, -12.9, -12.5], "r²SCAN-D4": [-13.6, -12.9, -12.4, -12.1], "CCSD(T)": [-14.3, -13.4, -12.9, -12.5], "range": [1.1, 0.8, 0.7, 0.6]}, "ωB97M-V_log10_chance_per_collision": [-3.9, -3.3, -2.9, -2.6], "ωB97M-V_limited_at_300_°C_by": "the products' parting, so this is only a ceiling, and the need to line up can make the real rate far lower", "notes_on_the_results": {"caution": ["The other search's path has a saddle, whose enthalpy in ωB97M-V is +2 kJ/mol over the free reactants, and gives a log10 rate constant of -14.4 at 300 °C. The path here may go through as narrow a pass, whose entropy its ceiling leaves out, so the real rate may be as low as that."]}}, "doubts": ["Some of these results are doubtful; see the notes after them."], "notes_on_the_results": {"doubts": ["The other search's path has a saddle, whose enthalpy in ωB97M-V is +2 kJ/mol over the free reactants, and gives a log10 rate constant of -14.4 at 300 °C. The path here may go through as narrow a pass, whose entropy its ceiling leaves out, so the real rate may be as low as that."]}, "run_times": ["search over shapes, conformers and spins, with the learned potential OrbMol-v2, 4 runs (2 to 21 atoms): 7 to 83 s each on 4 vCPUs (AMD EPYC, Intel Xeon).", "ωB97X-D3(BJ) relaxations and vibrations, and single points in four functionals, in PySCF, 2 runs (17 to 21 atoms): 1,872 to 3,620 s each on 8 vCPUs (AMD EPYC).", "ωB97X-D3(BJ) relaxations and vibrations, and single points in four functionals, in PySCF, 2 runs (2 to 6 atoms): 11 to 31 s each on 4 vCPUs (AMD EPYC).", "search for a reaction's path, with the learned potential OrbMol-v2, 2 runs (23 atoms): 821 to 1,117 s each on 16 vCPUs (AMD EPYC).", "ωB97X-D3(BJ) saddle search and vibrations, and single points in four functionals, in PySCF (23 atoms): 1,824 s on 16 vCPUs (AMD EPYC).", "ωB97X-D3(BJ) relaxation of a complex, its vibrations, and single points in four functionals, in PySCF, 2 runs (23 atoms): 1,883 to 2,371 s each on 16 vCPUs (AMD EPYC, Intel Xeon).", "ωB97X-D3(BJ) single points along a path, in PySCF (23 atoms): 728 s on 16 vCPUs (AMD EPYC).", "CCSD(T) in a triple-zeta basis, and MP2 in that and a quadruple-zeta one, in PySCF, 2 runs (17 to 21 atoms): 5,892 to 8,523 s each on 32 vCPUs (AMD EPYC, Intel Xeon).", "CCSD(T) in a triple-zeta basis, and MP2 in that and a quadruple-zeta one, in PySCF, 2 runs (2 to 6 atoms): 5 to 21 s each on 4 vCPUs (AMD EPYC)."]}